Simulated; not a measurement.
{"material": "amorphous As₃₅Si₉Te₄₁.₄Se₁₄.₆", "family": "chalcogenide glasses", "design": {"Ge": 0, "As": 35, "Sb": 0, "Si": 9, "Ga": 0, "chalcogens": {"Te": 74, "Se": 26}}, "nominal_atomic_percent": {"As": 35, "Si": 9, "Te": 41.44, "Se": 14.56}, "method": "One small cell of this glass, which a learned potential quenched from the melt. r²SCAN-D3 in the DFT code relaxed the atoms without spin, in a cell whose volume the potential had set, and HSE06 was run on the result. A gap lies between a cell's highest filled and lowest empty levels at Γ. The gap without tail states leaves about four orbitals per hundred atoms out of each band. The formation energy is from the elements' crystals, with no correction. The quench is many orders of magnitude faster than any real melt's, and the glass has no hydrogen or pores, so a deposited film may be denser or lighter. This composition may crystallise or unmix when it is really melted. In tests r²SCAN-D3 lowered the potential's resting cells by 20 to 75 meV/atom, so the potential's structures are approximate.", "check_against_measurements": "None of these values has been checked against measurements.", "atoms_in_the_cell": {"As": 28, "Se": 12, "Si": 7, "Te": 33}, "shows_crystalline_order": false, "formation_energy_ev_per_atom": 0.031, "r2scan_gap_ev": 0.637, "r2scan_gap_without_tail_states_ev": 1.215, "hse06_gap_ev": 0.912, "hse06_gap_without_tail_states_ev": 1.607, "relaxation": {"converged": true, "steps": 16, "energy_change_ev": -2.186, "largest_force_left_ev_per_angstrom": 0.045}, "structure_from_the_learned_potential": {"cubic_cell_side_angstrom": 13.765, "positions_angstrom": {"As": [[13.033, 7.948, 1.823], [6.306, 8.473, 6.75], [2.14, 12.935, 8.362], [11.885, 12.205, 6.944], [7.005, 11.684, 3.433], [10.735, 10.4, 0.283], [4.97, 7.352, 1.084], [3.074, 0.661, 10.166], [1.634, 13.004, 4.822], [11.373, 2.098, 7.924], [11.479, 8.594, 8.643], [11.616, 0.842, 0.648], [8.309, 1.9, 2.259], [4.839, 3.941, 8.705], [4.159, 8.186, 12.617], [12.254, 11.06, 3.429], [0.404, 10.151, 2.104], [4.438, 4.181, 12.431], [1.662, 5.159, 1.159], [9.505, 2.079, 0.061], [10.97, 9.155, 2.485], [5.003, 11.874, 11.913], [4.681, 1.474, 8.425], [13.042, 10.331, 5.672], [1.74, 9.088, 9.736], [10.012, 12.542, 5.347], [6.753, 3.435, 12.965], [4.381, 8.777, 4.4]], "Se": [[1.482, 3.026, 4.264], [4.827, 7.735, 8.478], [5.164, 6.197, 11.402], [3.094, 8.055, 2.429], [7.954, 9.584, 4.22], [4.947, 0.416, 1.144], [2.452, 8.896, 5.85], [12.044, 2.037, 2.7], [1.401, 2.402, 10.247], [6.813, 10.757, 1.221], [1.185, 13.412, 2.47], [4.86, 3.765, 2.491]], "Si": [[6.186, 2.359, 1.243], [3.3, 9.341, 7.926], [9.24, 10.35, 5.953], [11.169, 9.008, 6.264], [6.254, 12.641, 0.051], [0.562, 1.849, 2.533], [4.048, 5.135, 0.83]], "Te": [[6.72, 1.049, 10.042], [12.015, 0.075, 10.892], [1.604, 3.545, 7.966], [10.02, 6.377, 8.634], [1.325, 2.712, 0.286], [1.277, 6.443, 12.647], [8.414, 13.599, 12.75], [3.236, 1.318, 5.083], [8.666, 4.423, 2.856], [10.344, 12.029, 9.642], [9.489, 2.649, 6.153], [4.464, 11.383, 4.045], [7.863, 5.513, 0.431], [10.942, 6.771, 5.084], [13.549, 6.869, 4.142], [10.045, 12.669, 1.552], [8.001, 10.148, 8.143], [0.099, 7.498, 8.411], [8.265, 0.23, 6.669], [3.059, 10.914, 13.311], [12.612, 5.262, 12.03], [5.203, 4.362, 6.112], [11.155, 7.604, 12.339], [4.409, 11.604, 8.178], [13.335, 0.468, 6.071], [6.27, 9.58, 11.748], [7.41, 3.684, 9.468], [13.253, 10.956, 13.55], [0.553, 11.418, 9.801], [10.533, 2.426, 10.484], [12.723, 4.309, 7.532], [8.815, 6.846, 11.086], [7.354, 6.081, 6.144]]}}, "structure_relaxed_by_dft": {"cubic_cell_side_angstrom": 13.765, "positions_angstrom": {"As": [[13.18, 8.049, 1.534], [6.097, 8.272, 6.859], [1.949, 12.885, 8.172], [11.739, 12.259, 6.831], [7.09, 11.59, 3.621], [11.043, 10.488, 13.716], [4.921, 7.44, 1.32], [2.665, 0.547, 10.106], [1.515, 13.027, 4.91], [11.205, 2.242, 7.795], [11.499, 8.565, 8.586], [11.876, 0.962, 0.506], [8.719, 2.31, 2.3], [4.392, 3.906, 8.793], [4.265, 8.495, 12.896], [12.137, 10.992, 3.162], [0.488, 10.216, 2.085], [4.659, 4.302, 12.433], [1.814, 4.998, 1.017], [9.713, 2.168, 0.03], [10.983, 9.092, 2.012], [5.155, 12.026, 12.191], [4.484, 1.403, 8.622], [12.844, 10.46, 5.507], [1.459, 9.038, 9.703], [9.752, 12.465, 5.35], [6.898, 3.393, 12.913], [4.277, 8.776, 4.485]], "Se": [[1.603, 3.006, 4.218], [4.647, 7.762, 8.701], [5.573, 6.381, 11.637], [2.887, 8.003, 2.514], [7.968, 9.427, 4.26], [5.457, 0.47, 1.603], [2.328, 8.893, 5.907], [12.341, 2.169, 2.51], [1.118, 2.349, 10.272], [7.233, 10.82, 1.32], [1.375, 13.352, 2.501], [5.128, 3.885, 2.572]], "Si": [[6.516, 2.535, 1.345], [3.159, 9.34, 8.032], [9.091, 10.291, 6.079], [11.079, 9.053, 6.265], [6.515, 12.719, 0.251], [0.846, 1.788, 2.392], [4.216, 5.169, 0.864]], "Te": [[6.314, 1.321, 10.547], [11.576, 13.567, 10.524], [1.197, 3.285, 7.866], [9.882, 6.508, 8.362], [1.836, 2.488, 0.186], [1.521, 6.133, 12.417], [8.715, 13.592, 12.877], [3.22, 1.271, 5.191], [9.401, 4.815, 2.163], [9.881, 11.443, 10.05], [9.289, 2.566, 6.053], [4.568, 11.358, 4.263], [7.664, 5.827, 0.146], [10.87, 6.986, 4.836], [13.454, 6.896, 3.897], [10.359, 12.644, 1.407], [7.718, 10.029, 8.19], [0.1, 7.512, 8.033], [8.201, 0.177, 6.851], [3.494, 11.048, 0.18], [12.775, 5.149, 12.087], [4.626, 4.563, 6.225], [11.276, 7.507, 12.249], [4.211, 11.574, 8.48], [13.219, 0.492, 5.97], [6.421, 9.682, 11.929], [7.071, 3.651, 9.137], [13.648, 11.015, 13.442], [0.203, 11.315, 9.426], [10.206, 2.216, 10.25], [12.464, 4.539, 7.874], [9.037, 6.338, 11.19], [7.088, 5.794, 6.594]]}}, "run_times": ["a learned potential's quench at 0.5 K/ps in LAMMPS, 4 melts to a run, 4 runs (399 to 401 atoms): 4,662 to 5,001 s each on 4 vCPUs (Intel Xeon).", "a learned potential's quench of 6 small cells in LAMMPS (80 atoms): 277 s on 4 vCPUs (AMD EPYC).", "r²SCAN-D3 relaxation, 6 runs (79 to 81 atoms): 178 to 481 s each on 16 vCPUs (AMD EPYC).", "r²SCAN-D3 single point, 6 runs (79 to 81 atoms): 10 to 14 s each on 16 vCPUs (AMD EPYC).", "HSE06 single point, 6 runs (79 to 81 atoms): 43 to 75 s each on 16 vCPUs (AMD EPYC, Intel Xeon)."]}